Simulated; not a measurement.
{"material": "Pm-3m ScAl₃(110) on P-1 HfZrO₄(101) [baddeleyite (-101)]", "family": "metals on semiconductors and insulators", "design": {"substrate": "HfZrO4", "film": "ScAl3", "fit": 1}, "method": "One abrupt interface between two stoichiometric slabs in vacuum, at 0 K, with the film strained to the substrate. Indices are on the axes of each space group's standard setting. Each crystal was relaxed beforehand in r²SCAN+rVV10 in VASP. The learned potential PET-MAD ranked its faces and endings, and with D3 chose the arrangement, and but for magnetic metals and some other magnets set the film's thinning and inner displacements and each slab's far face, which DFT holds as they are. r²SCAN+rVV10 in our DFT code (PAW, 480 eV, dipole correction) relaxed up to 6 Å on each side of the interface, and the same atoms of each slab alone, for up to three pairs of endings. The values are those of the pair with the highest work of separation less the cost of its two cuts, which is the potential's less what the bare slabs gain in DFT. Band edges are those of the unstrained bulk crystals in HSE06, plus any spin–orbit shift from r²SCAN in VASP, lined up by the atoms' potentials in each slab's middle, and followed to the interface along any field there.", "check_against_measurements": {"summary": "The barriers were compared with published measurements on 249 pairs, whatever face was measured and with a pair's two barriers related by its measured gap, and were 0.45 eV off for electrons and 0.53 for holes (root mean square), with the largest misses on wide gaps. Their differences between two substrates under one metal beat predicting none, though for electrons only narrowly without the gaps of over 5 eV, but those between two metals on one substrate didn't: they were 0.44 eV off against 0.38, though 70% of those measured at 0.2 eV or more had the right sign. The works were compared with those of 62 pairs, mostly from liquid drops on ceramics or glass and then raised by 28% (the median by which the solid metals' calculated surface energies exceed their liquids' measured surface tensions), and were 0.76 J/m² too high on average, most of all on nitrides, SiC and diamond, and their differences were worse than predicting none (1.04 against 0.54 J/m²). The dipole is unchecked. Where two metals' barriers were calculated to differ by 0.65 eV or more, the measured difference was typically a third of that, so a ranking of metals is the calculation's, and may not hold in real contacts. The 25 electron barriers that were calculated at 0.6 eV or less, with 1.5 eV or more for holes, were 0.5 eV too low on average. About a fifth of the library was added after this comparison: most of its magnets, ordered alloys and semimetals, every crystal of over 24 atoms, and those with Pr, Nd or a noble gas. Eleven electron barriers with those metals, seven of them Cr's, were then 0.77 eV off, or 0.43 without Cr on BN, which was 2.2 eV too low. Three more were stopped unfinished.", "properties": {"electron barrier": {"bar": "missed, with an error in a change of substrate of 0.63 eV, against a bar of 0.40 and 1.31 for predicting no change", "least_change_taken_as_resolved": "0.65 eV"}, "hole barrier": {"bar": "missed, with an error in a change of substrate of 0.80 eV, against a bar of 0.40 and 1.71 for predicting no change", "least_change_taken_as_resolved": "0.8 eV"}}, "failed": {"a barrier's change between two metals on one substrate": "an error of 0.44 eV, against a bar of 0.40 and 0.38 for predicting no change", "work of separation": "an error in a change of 1.04 J/m², against a bar of 0.45 and 0.54 for predicting no change"}}, "known_limit": "Against measurements of liquid metals on crystals with a gap, this method's works of separation did worse than predicting no change. They are those of ideal, clean faces, and can be many times the measured ones, above all on diamond, SiC and nitrides.", "warnings": ["Under this face, HfZrO₄'s ordered cell has planes with unlike shares of Hf and Zr, where a random alloy's are alike. So its bare levels and the values belong to this ordering and ending, and needn't be the alloy's.", "HfZrO₄ is a small ordered cell, which stands for a crystal whose mixed atoms are usually disordered. Its gap and band edges may differ from a random one's by a few tenths of an eV.", "Nothing tests how far the two crystals would react in time, or whether this interface could be grown. Other faces, endings or oxygen contents can give very different values."], "caution": "Some of these results are doubtful; see the notes after them.", "substrate": {"formula": "HfZrO4", "space_group": "P-1", "lattice_lengths_A": [5.118, 5.194, 5.295], "face": "(101)", "cells_in_the_ending": 1, "outer_planes_before_relaxing": "O, HfO at 0.7 Å, HfO at 1.1 Å, O₂ at 1.9 Å (the cut goes through a plane of O₂, and leaves it partly filled, with O)", "on_the_relaxed_bare_face": "each element's outermost atom lies at a depth of 0.0 Å for O, 0.9 Å for Hf and 2.6 Å for Zr", "hse06_gap_eV": 5.37, "r2scan_rvv10_gap_without_spin_orbit_coupling_eV": 4.29, "spin_orbit_coupling_included": true, "bare_ionisation_energy_eV": 7.56, "bare_electron_affinity_eV": 2.2}, "film": {"formula": "ScAl3", "space_group": "Pm-3m", "lattice_lengths_A": [4.079, 4.079, 4.079], "face": "(110)", "cells_in_the_ending": 1, "outer_planes_before_relaxing": "ScAl, Al₂ at 1.4 Å, ScAl at 2.9 Å", "on_the_relaxed_bare_face": "each element's outermost atom lies at a depth of 0.0 Å for Sc and 0.0 Å for Al", "note": "The lattice lengths are the unstrained crystal's, and the bare levels the strained film's.", "bare_work_function_eV": 3.6}, "fit": "3 cells of ScAl₃(110) on 2 of HfZrO₄(101), with [1-11] along [10-1], in 70.0 Å² and 168 atoms; the film is strained by +4.0% and −4.6% in the plane and +0.5% along its normal", "values": {"electron_barrier_eV": 0.96, "hole_barrier_eV": 4.41, "work_of_separation_J_per_m2": 1.66, "shortest_distance_across_A": 1.86, "interface_dipole_eV": 0.45}, "standard_errors": {}, "definitions": {"electron_barrier_eV": "The substrate's conduction edge less the Fermi level.", "hole_barrier_eV": "The Fermi level less the substrate's valence edge.", "work_of_separation_J_per_m2": "The energy to part the interface into two relaxed slabs, with the film still strained.", "shortest_distance_across_A": "The shortest distance between an atom of the substrate and one of the film.", "interface_dipole_eV": "How far joining raises the film's levels against the substrate's, from where a common vacuum level puts them."}, "search": ["the learned potential PET-MAD, with D3's dispersion, relaxed 64 placings of 4 pairs of endings, and has a work of separation of 1.82 J/m² for this one", "HfZrO₄ ends, before relaxing and in one cell of its face, in O, HfO at 0.7 Å, HfO at 1.1 Å, O₂ at 1.9 Å (the cut goes through a plane of O₂, and leaves it partly filled, with O)", "ScAl₃ ends, before relaxing and in one cell of its face, in ScAl, Al₂ at 1.4 Å, ScAl at 2.9 Å", "HfZrO₄'s indices are on its ordered cell's axes, and its (101) is the (-101) face of its parent baddeleyite"], "other_endings": ["in the same DFT with HfZrO₄ ending in O, ZrO at 0.7 Å, ZrO at 1.1 Å, O₂ at 1.9 Å (the cut goes through a plane of O₂, and leaves it partly filled, with O), which ranks 0.05 J/m² behind: electron barrier 1.01 eV, hole barrier 4.35 eV, dipole +0.49 eV and work of separation 1.61 J/m², with a bare ionisation energy of 7.47 eV for HfZrO₄ and Al–O nearest across (its joined cell's furthest atom, of Al, moved 1.63 Å; less sure, for a rearranged joined cell)", "in the same DFT with HfZrO₄ ending in O, ZrO at 0.7 Å, ZrO at 1.1 Å, O₂ at 1.9 Å (the cut goes through a plane of O₂, and leaves it partly filled, with O) and ScAl₃ ending in Al₂, ScAl at 1.4 Å, Al₂ at 2.9 Å, which ranks 0.37 J/m² behind: electron barrier 1.10 eV, hole barrier 4.26 eV, dipole +0.91 eV and work of separation 1.30 J/m², with a bare ionisation energy of 7.47 eV for HfZrO₄, a bare work function of 4.11 eV for ScAl₃ and Al–O nearest across (its joined cell's furthest atom, of Al, moved 0.39 Å)"], "bonding": "shortest distance across 1.86 Å (Al–O, the film's atom first); contacts within 1.17 times their covalent radii and 0.7 Å of both atoms' shortest: Al–O 2.9 per nm² at 1.86–1.88 Å, Sc–O 7.1 per nm² at 2.04–2.57 Å, Al–Hf 2.9 per nm² at 3.08–3.37 Å", "structure": {"cell_A": [[0.001, 6.738, 0.0], [-10.387, 0.0, 0.0], [0.0, 0.0, 44.8]], "symbols": "O Zr O O Zr O O Hf O O Hf O O Zr O O Zr O O Hf O O Hf O O Zr O O Zr O O Hf O O Hf O O Zr O O Zr O O Hf O O Hf O O Zr O O Zr O O Hf O O Hf O O Zr O O Zr O O Hf O O Hf O O Zr O O Zr O O Hf O O Hf O O Zr O O Zr O O Hf O O Hf O O Zr O O Zr O O Hf O O Hf O O Zr O O Zr O O Hf O O Hf O Al Al Sc Al Al Al Sc Al Al Al Sc Al Al Al Sc Al Al Al Sc Al Al Al Sc Al Al Al Sc Al Al Al Sc Al Al Al Sc Al Al Al Sc Al Al Al Sc Al Al Al Sc Al", "substrate_atoms": 120, "positions_from_the_learned_potential_A": [[-0.35, 0.86, 6.73], [-0.12, 5.8, 7.67], [-1.18, 3.84, 7.65], [-3.9, 4.19, 7.87], [-5.04, 2.32, 8.05], [-4.18, 0.34, 8.72], [-1.63, 6.02, 8.91], [-2.38, 4.04, 9.35], [-1.28, 2.04, 9.56], [-3.78, 2.52, 9.89], [-2.75, 0.57, 10.1], [-3.41, 5.34, 10.63], [-0.83, 4.21, 10.82], [-0.17, 2.32, 11.48], [-1.21, 0.32, 11.63], [-3.87, 0.79, 11.88], [-4.93, 5.52, 11.99], [-4.28, 3.59, 12.66], [-1.69, 2.49, 12.85], [-2.34, 0.53, 13.46], [-1.3, 5.29, 13.61], [-3.8, 5.77, 13.87], [-2.76, 3.79, 14.01], [-3.41, 1.84, 14.62], [-0.83, 0.73, 14.82], [-0.18, 5.52, 15.46], [-1.23, 3.54, 15.6], [-3.88, 4.02, 15.84], [-4.94, 2.03, 15.98], [-4.29, 0.09, 16.63], [-1.7, 5.72, 16.82], [-2.35, 3.77, 17.43], [-1.32, 1.78, 17.58], [-3.81, 2.27, 17.83], [-2.78, 0.28, 17.98], [-3.43, 5.07, 18.59], [-0.84, 3.96, 18.78], [-0.19, 2.02, 19.43], [-1.25, 0.03, 19.57], [-3.9, 0.51, 19.81], [-4.95, 5.27, 19.95], [-4.3, 3.32, 20.6], [-1.72, 2.21, 20.79], [-2.37, 0.26, 21.38], [-1.34, 5.04, 21.55], [-3.84, 5.5, 21.84], [-2.79, 3.51, 21.9], [-3.44, 1.57, 22.59], [-0.88, 0.46, 22.81], [-0.18, 5.26, 23.37], [-1.21, 3.31, 23.48], [-3.87, 3.73, 23.81], [-4.95, 1.71, 23.96], [-4.25, 6.5, 24.58], [-1.59, 5.34, 24.94], [-2.44, 3.41, 25.22], [-1.36, 1.65, 25.41], [-3.85, 1.93, 25.82], [-2.65, 0.13, 25.79], [-3.41, 4.66, 26.58], [-5.54, 0.86, 6.73], [-5.31, 5.8, 7.67], [-6.37, 3.84, 7.65], [-9.09, 4.19, 7.87], [-10.24, 2.32, 8.05], [-9.37, 0.34, 8.72], [-6.83, 6.02, 8.91], [-7.58, 4.04, 9.35], [-6.47, 2.04, 9.56], [-8.98, 2.52, 9.89], [-7.94, 0.57, 10.1], [-8.6, 5.34, 10.63], [-6.02, 4.21, 10.82], [-5.36, 2.32, 11.48], [-6.4, 0.32, 11.63], [-9.06, 0.79, 11.88], [-10.12, 5.52, 11.99], [-9.47, 3.59, 12.66], [-6.88, 2.49, 12.85], [-7.53, 0.53, 13.46], [-6.5, 5.29, 13.61], [-8.99, 5.77, 13.87], [-7.96, 3.79, 14.01], [-8.61, 1.84, 14.62], [-6.02, 0.73, 14.82], [-5.37, 5.52, 15.46], [-6.43, 3.54, 15.6], [-9.08, 4.02, 15.84], [-10.13, 2.03, 15.98], [-9.48, 0.09, 16.63], [-6.9, 5.72, 16.82], [-7.55, 3.77, 17.43], [-6.51, 1.78, 17.58], [-9.0, 2.27, 17.83], [-7.97, 0.28, 17.98], [-8.62, 5.07, 18.59], [-6.03, 3.96, 18.78], [-5.39, 2.02, 19.43], [-6.44, 0.03, 19.57], [-9.09, 0.51, 19.81], [-10.14, 5.27, 19.95], [-9.5, 3.32, 20.6], [-6.91, 2.21, 20.79], [-7.56, 0.26, 21.37], [-6.53, 5.02, 21.57], [-9.03, 5.51, 21.83], [-7.99, 3.51, 21.94], [-8.63, 1.57, 22.58], [-6.06, 0.44, 22.81], [-5.41, 5.26, 23.39], [-6.4, 3.26, 23.56], [-9.04, 3.78, 23.83], [-10.14, 1.81, 23.94], [-9.56, 6.6, 24.6], [-6.92, 5.47, 24.81], [-7.45, 3.49, 25.37], [-6.52, 1.47, 25.62], [-8.98, 2.12, 25.82], [-8.07, 0.11, 25.88], [-8.48, 4.75, 26.72], [-3.24, 0.7, 38.06], [-1.46, 3.03, 38.07], [-0.62, 0.74, 36.62], [-2.34, 5.23, 36.85], [-1.48, 3.01, 35.24], [-3.2, 0.73, 35.24], [-2.34, 5.24, 33.77], [-0.61, 0.75, 33.77], [-3.25, 0.77, 32.27], [-1.49, 2.97, 32.32], [-0.58, 0.69, 30.98], [-2.35, 5.25, 30.98], [-1.32, 2.86, 29.45], [-3.09, 0.8, 29.28], [-2.36, 5.07, 28.26], [-0.6, 0.54, 28.08], [-6.7, 2.95, 38.06], [-4.92, 5.27, 38.07], [-4.08, 2.99, 36.62], [-5.81, 0.74, 36.85], [-4.94, 5.25, 35.24], [-6.67, 2.97, 35.24], [-5.8, 0.75, 33.77], [-4.07, 2.99, 33.77], [-6.65, 2.99, 32.3], [-4.94, 5.25, 32.32], [-4.09, 3.05, 30.7], [-5.88, 0.83, 30.76], [-4.9, 5.5, 29.58], [-6.8, 2.98, 29.37], [-5.5, 1.17, 27.52], [-5.02, 4.11, 27.41], [-10.16, 5.19, 38.06], [-8.39, 0.78, 38.07], [-7.54, 5.24, 36.62], [-9.27, 2.99, 36.85], [-8.4, 0.76, 35.24], [-10.13, 5.22, 35.24], [-9.27, 2.99, 33.77], [-7.53, 5.24, 33.77], [-10.12, 5.2, 32.35], [-8.38, 0.76, 32.31], [-7.57, 5.23, 30.93], [-9.25, 2.93, 30.83], [-8.38, 0.71, 29.18], [-10.16, 5.19, 29.56], [-9.38, 3.02, 27.8], [-7.3, 5.31, 28.1]], "relaxed_positions_A": [[-0.35, 0.86, 6.73], [-0.12, 5.8, 7.67], [-1.18, 3.84, 7.65], [-3.9, 4.19, 7.87], [-5.04, 2.32, 8.05], [-4.18, 0.34, 8.72], [-1.63, 6.02, 8.91], [-2.38, 4.04, 9.35], [-1.28, 2.04, 9.56], [-3.78, 2.52, 9.89], [-2.75, 0.57, 10.1], [-3.41, 5.34, 10.63], [-0.83, 4.21, 10.82], [-0.17, 2.32, 11.48], [-1.21, 0.32, 11.63], [-3.87, 0.79, 11.88], [-4.93, 5.52, 11.99], [-4.28, 3.59, 12.66], [-1.69, 2.49, 12.85], [-2.34, 0.53, 13.46], [-1.3, 5.29, 13.61], [-3.8, 5.77, 13.87], [-2.76, 3.79, 14.01], [-3.41, 1.84, 14.62], [-0.83, 0.73, 14.82], [-0.18, 5.52, 15.46], [-1.23, 3.54, 15.6], [-3.88, 4.02, 15.84], [-4.94, 2.03, 15.98], [-4.29, 0.09, 16.63], [-1.7, 5.72, 16.82], [-2.35, 3.77, 17.43], [-1.32, 1.78, 17.58], [-3.81, 2.27, 17.83], [-2.78, 0.28, 17.98], [-3.43, 5.07, 18.59], [-0.84, 3.96, 18.78], [-0.19, 2.02, 19.43], [-1.25, 0.03, 19.57], [-3.9, 0.51, 19.81], [-4.95, 5.27, 19.95], [-4.3, 3.32, 20.6], [-1.72, 2.21, 20.79], [-2.37, 0.26, 21.41], [-1.33, 5.03, 21.53], [-3.83, 5.49, 21.82], [-2.79, 3.51, 21.93], [-3.43, 1.56, 22.6], [-0.85, 0.46, 22.76], [-0.18, 5.26, 23.38], [-1.22, 3.3, 23.46], [-3.87, 3.72, 23.81], [-4.96, 1.72, 24.0], [-4.28, 6.5, 24.6], [-1.61, 5.35, 24.87], [-2.42, 3.4, 25.24], [-1.36, 1.6, 25.35], [-3.83, 1.93, 25.82], [-2.66, 0.13, 25.81], [-3.41, 4.67, 26.52], [-5.54, 0.86, 6.73], [-5.31, 5.8, 7.67], [-6.37, 3.84, 7.65], [-9.09, 4.19, 7.87], [-10.24, 2.32, 8.05], [-9.37, 0.34, 8.72], [-6.83, 6.02, 8.91], [-7.58, 4.04, 9.35], [-6.47, 2.04, 9.56], [-8.98, 2.52, 9.89], [-7.94, 0.57, 10.1], [-8.6, 5.34, 10.63], [-6.02, 4.21, 10.82], [-5.36, 2.32, 11.48], [-6.4, 0.32, 11.63], [-9.06, 0.79, 11.88], [-10.12, 5.52, 11.99], [-9.47, 3.59, 12.66], [-6.88, 2.49, 12.85], [-7.53, 0.53, 13.46], [-6.5, 5.29, 13.61], [-8.99, 5.77, 13.87], [-7.96, 3.79, 14.01], [-8.61, 1.84, 14.62], [-6.02, 0.73, 14.82], [-5.37, 5.52, 15.46], [-6.43, 3.54, 15.6], [-9.08, 4.02, 15.84], [-10.13, 2.03, 15.98], [-9.48, 0.09, 16.63], [-6.9, 5.72, 16.82], [-7.55, 3.77, 17.43], [-6.51, 1.78, 17.58], [-9.0, 2.27, 17.83], [-7.97, 0.28, 17.98], [-8.62, 5.07, 18.59], [-6.03, 3.96, 18.78], [-5.39, 2.02, 19.43], [-6.44, 0.03, 19.57], [-9.09, 0.51, 19.81], [-10.14, 5.27, 19.95], [-9.5, 3.32, 20.6], [-6.91, 2.21, 20.79], [-7.55, 0.27, 21.41], [-6.52, 5.01, 21.55], [-9.01, 5.51, 21.8], [-7.98, 3.52, 21.95], [-8.61, 1.57, 22.58], [-6.03, 0.45, 22.77], [-5.41, 5.26, 23.43], [-6.41, 3.26, 23.55], [-9.06, 3.78, 23.8], [-10.14, 1.81, 23.95], [-9.56, 6.59, 24.58], [-7.0, 5.5, 24.71], [-7.45, 3.51, 25.38], [-6.52, 1.47, 25.59], [-8.98, 2.13, 25.79], [-8.08, 0.13, 25.89], [-8.46, 4.75, 26.7], [-3.25, 0.68, 38.05], [-1.47, 3.01, 38.06], [-0.62, 0.73, 36.61], [-2.35, 5.22, 36.84], [-1.49, 2.99, 35.23], [-3.21, 0.71, 35.23], [-2.35, 5.22, 33.76], [-0.62, 0.73, 33.75], [-3.24, 0.74, 32.27], [-1.5, 2.96, 32.31], [-0.61, 0.7, 30.94], [-2.35, 5.22, 30.96], [-1.38, 2.86, 29.39], [-3.14, 0.79, 29.3], [-2.38, 5.09, 28.23], [-0.57, 0.52, 28.04], [-6.71, 2.93, 38.05], [-4.93, 5.26, 38.06], [-4.09, 2.97, 36.61], [-5.82, 0.73, 36.84], [-4.95, 5.24, 35.23], [-6.67, 2.96, 35.23], [-5.81, 0.73, 33.76], [-4.08, 2.98, 33.75], [-6.67, 2.97, 32.27], [-4.96, 5.23, 32.3], [-4.07, 3.01, 30.74], [-5.85, 0.8, 30.74], [-4.91, 5.41, 29.54], [-6.75, 2.98, 29.36], [-5.54, 1.1, 27.55], [-5.03, 4.15, 27.29], [-10.17, 5.18, 38.05], [-8.4, 0.77, 38.06], [-7.55, 5.22, 36.61], [-9.28, 2.97, 36.84], [-8.41, 0.74, 35.23], [-10.14, 5.2, 35.23], [-9.27, 2.98, 33.76], [-7.54, 5.22, 33.75], [-10.13, 5.2, 32.31], [-8.39, 0.75, 32.28], [-7.55, 5.23, 30.89], [-9.25, 2.93, 30.81], [-8.41, 0.71, 29.2], [-10.15, 5.18, 29.54], [-9.37, 3.01, 27.8], [-7.31, 5.31, 28.09]], "largest_force_eV_per_A": 0.018}, "notes_on_the_results": {"warnings": ["HfZrO₄'s bare levels, and so the dipole, are those of its partly filled plane, and may be far from a real surface's. So may the line-up, where the crystals hardly bond.", "The joined cell has rearranged, moving an atom of Al in ScAl₃ by 1.7 Å, and another search could end elsewhere."]}, "run_times": ["structure search with the learned potential PET-MAD and D3 (168 atoms): 669 s on 16 vCPUs (AMD EPYC).", "r²SCAN+rVV10 potentials and edges of a bulk crystal in our DFT code (12 atoms): 6 s on 16 vCPUs (AMD EPYC).", "HSE06 band edges of a bulk crystal in our DFT code (12 atoms): 9 s on 16 vCPUs (AMD EPYC).", "r²SCAN+rVV10 relaxation of a slab in our DFT code, 7 runs (48 to 168 atoms): 32 to 921 s each on 16 vCPUs (AMD EPYC, Intel Xeon).", "r²SCAN+rVV10 single point of a slab in our DFT code, 3 runs (168 atoms): 277 to 333 s each on 60 vCPUs (AMD EPYC).", "r²SCAN+rVV10 single point of a slab in our DFT code, 4 runs (48 to 120 atoms): 23 to 401 s each on 16 vCPUs (AMD EPYC, Intel Xeon)."]}